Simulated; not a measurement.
{"material": "P6₂22 TaGe₂(0001) on P-4m2 InGaSb₂(100) [zincblende (110)]", "family": "metals on semiconductors and insulators", "design": {"substrate": "InGaSb2", "film": "TaGe2", "fit": 1}, "method": "One abrupt interface between two stoichiometric slabs in vacuum, at 0 K, with the film strained to the substrate. Indices are on the axes of each space group's standard setting. Each crystal was relaxed beforehand in r²SCAN+rVV10 in VASP. The learned potential PET-MAD ranked its faces and endings, and with D3 chose the arrangement, and but for magnetic metals and some other magnets set the film's thinning and inner displacements and each slab's far face, which DFT holds as they are. r²SCAN+rVV10 in our DFT code (PAW, 480 eV, dipole correction) relaxed up to 6 Å on each side of the interface, and the same atoms of each slab alone, for up to three pairs of endings. The values are those of the pair with the highest work of separation less the cost of its two cuts, which is the potential's less what the bare slabs gain in DFT. Band edges are those of the unstrained bulk crystals in HSE06, plus any spin–orbit shift from r²SCAN in VASP, lined up by the atoms' potentials in each slab's middle, and followed to the interface along any field there.", "check_against_measurements": {"summary": "The barriers were compared with published measurements on 249 pairs, whatever face was measured and with a pair's two barriers related by its measured gap, and were 0.45 eV off for electrons and 0.53 for holes (root mean square), with the largest misses on wide gaps. Their differences between two substrates under one metal beat predicting none, though for electrons only narrowly without the gaps of over 5 eV, but those between two metals on one substrate didn't: they were 0.44 eV off against 0.38, though 70% of those measured at 0.2 eV or more had the right sign. The works were compared with those of 62 pairs, mostly from liquid drops on ceramics or glass and then raised by 28% (the median by which the solid metals' calculated surface energies exceed their liquids' measured surface tensions), and were 0.76 J/m² too high on average, most of all on nitrides, SiC and diamond, and their differences were worse than predicting none (1.04 against 0.54 J/m²). The dipole is unchecked. Where two metals' barriers were calculated to differ by 0.65 eV or more, the measured difference was typically a third of that, so a ranking of metals is the calculation's, and may not hold in real contacts. The 25 electron barriers that were calculated at 0.6 eV or less, with 1.5 eV or more for holes, were 0.5 eV too low on average. About a fifth of the library was added after this comparison: most of its magnets, ordered alloys and semimetals, every crystal of over 24 atoms, and those with Pr, Nd or a noble gas. Eleven electron barriers with those metals, seven of them Cr's, were then 0.77 eV off, or 0.43 without Cr on BN, which was 2.2 eV too low. Three more were stopped unfinished.", "properties": {"electron barrier": {"bar": "missed, with an error in a change of substrate of 0.63 eV, against a bar of 0.40 and 1.31 for predicting no change", "least_change_taken_as_resolved": "0.65 eV"}, "hole barrier": {"bar": "missed, with an error in a change of substrate of 0.80 eV, against a bar of 0.40 and 1.71 for predicting no change", "least_change_taken_as_resolved": "0.8 eV"}}, "failed": {"a barrier's change between two metals on one substrate": "an error of 0.44 eV, against a bar of 0.40 and 0.38 for predicting no change", "work of separation": "an error in a change of 1.04 J/m², against a bar of 0.45 and 0.54 for predicting no change"}}, "known_limit": "Against measurements of liquid metals on crystals with a gap, this method's works of separation did worse than predicting no change. They are those of ideal, clean faces, and can be many times the measured ones, above all on diamond, SiC and nitrides.", "warnings": ["Under this face, InGaSb₂'s ordered cell has planes with unlike shares of In and Ga, where a random alloy's are alike. So its bare levels and the values belong to this ordering and ending, and needn't be the alloy's.", "InGaSb₂ is a small ordered cell, which stands for a crystal whose mixed atoms are usually disordered. Its gap and band edges may differ from a random one's by a few tenths of an eV.", "Nothing tests how far the two crystals would react in time, or whether this interface could be grown. Other faces, endings or oxygen contents can give very different values."], "caution": "Some of these results are doubtful; see the notes after them.", "substrate": {"formula": "InGaSb2", "space_group": "P-4m2", "lattice_lengths_A": [4.445, 4.445, 6.388], "face": "(100)", "cells_in_the_ending": 1, "outer_planes_before_relaxing": "GaSb, InSb at 2.2 Å", "on_the_relaxed_bare_face": "each element's outermost atom lies at a depth of 0.0 Å for Sb, 0.9 Å for Ga and 2.4 Å for In", "hse06_gap_eV": 0.11, "r2scan_rvv10_gap_without_spin_orbit_coupling_eV": 0.06, "spin_orbit_coupling_included": true, "bare_ionisation_energy_eV": 4.59, "bare_electron_affinity_eV": 4.47}, "film": {"formula": "TaGe2", "space_group": "P6_222", "lattice_lengths_A": [4.948, 4.948, 6.731], "face": "(0001)", "cells_in_the_ending": 1, "outer_planes_before_relaxing": "TaGe₂, TaGe₂ at 2.2 Å", "on_the_relaxed_bare_face": "each element's outermost atom lies at a depth of 0.0 Å for Ge and 0.9 Å for Ta", "note": "The lattice lengths are the unstrained crystal's, and the bare levels the strained film's.", "bare_work_function_eV": 4.64}, "fit": "5 cells of TaGe₂(0001) on 4 of InGaSb₂(100), with [1-100] along [010], in 113.6 Å² and 170 atoms; the film is strained by +3.7% and +3.3% in the plane and −1.5% along its normal", "values": {"electron_barrier_eV": 0.06, "hole_barrier_eV": 0.06, "work_of_separation_J_per_m2": 1.21, "shortest_distance_across_A": 2.67, "interface_dipole_eV": 0.11}, "standard_errors": {"work_of_separation_J_per_m2": 0.01, "electron_barrier_eV": 0.2, "hole_barrier_eV": 0.2, "interface_dipole_eV": 0.22, "shortest_distance_across_A": 0.02}, "definitions": {"electron_barrier_eV": "The substrate's conduction edge less the Fermi level.", "hole_barrier_eV": "The Fermi level less the substrate's valence edge.", "work_of_separation_J_per_m2": "The energy to part the interface into two relaxed slabs, with the film still strained.", "shortest_distance_across_A": "The shortest distance between an atom of the substrate and one of the film.", "interface_dipole_eV": "How far joining raises the film's levels against the substrate's, from where a common vacuum level puts them.", "standard_errors": "Rough allowances for tied endings, a field in a slab, charge in r²SCAN's bands or a semimetal's gap on the k-mesh. They aren't statistical, and leave out the method's own error."}, "search": ["the learned potential PET-MAD, with D3's dispersion, relaxed 32 placings of 2 pairs of endings, and has a work of separation of 1.25 J/m² for this one", "InGaSb₂ ends, before relaxing and in one cell of its face, in GaSb, InSb at 2.2 Å", "TaGe₂ ends, before relaxing and in one cell of its face, in TaGe₂, TaGe₂ at 2.2 Å", "InGaSb₂'s indices are on its ordered cell's axes, and its (100) is the (110) face of its parent zincblende", "TaGe₂ is chiral, and the search may have laid it in either hand"], "other_endings": ["in the same DFT with InGaSb₂ ending in InSb, GaSb at 2.2 Å, which ranks 0.03 J/m² behind: electron barrier 0.01 eV, hole barrier 0.10 eV, dipole +0.30 eV and work of separation 1.18 J/m², with a bare ionisation energy of 4.44 eV for InGaSb₂ and Ge–Sb nearest across (its joined cell's furthest atom, of In, moved 1.68 Å; less sure, for charge in r²SCAN's own bands, a rearranged joined cell and a rearranged bare slab)", "another pair of endings ties with the first, in this ranking or in the potential's alone, so its values could have come first"], "bonding": "shortest distance across 2.67 Å (Ta–Ga, the film's atom first); contacts within 1.17 times their covalent radii and 0.7 Å of both atoms' shortest: Ta–Ga 3.5 per nm² at 2.67–2.80 Å, Ge–Sb 3.5 per nm² at 2.69–2.93 Å, Ge–Ga 3.5 per nm² at 2.70–2.81 Å, Ta–Sb 3.5 per nm² at 2.74–3.00 Å", "structure": {"cell_A": [[-8.889, 0.0, 0.0], [-4.445, -12.776, 0.0], [0.0, 0.0, 48.0]], "symbols": "In Sb Ga Sb In Sb Ga Sb In Sb Ga Sb In Sb Ga Sb In Sb Ga Sb In Sb Ga Sb In Sb Ga Sb In Sb Ga Sb In Sb Ga Sb In Sb Ga Sb In Sb Ga Sb In Sb Ga Sb In Sb Ga Sb In Sb Ga Sb In Sb Ga Sb In Sb Ga Sb In Sb Ga Sb In Sb Ga Sb In Sb Ga Sb In Sb Ga Sb Ta Ge Ge Ta Ge Ge Ta Ge Ge Ta Ge Ge Ta Ge Ge Ta Ge Ge Ta Ge Ge Ta Ge Ge Ta Ge Ge Ta Ge Ge Ta Ge Ge Ta Ge Ge Ta Ge Ge Ta Ge Ge Ta Ge Ge Ta Ge Ge Ta Ge Ge Ta Ge Ge Ta Ge Ge Ta Ge Ge Ta Ge Ge Ta Ge Ge Ta Ge Ge Ta Ge Ge Ta Ge Ge Ta Ge Ge Ta Ge Ge Ta Ge Ge Ta Ge Ge Ta Ge Ge", "substrate_atoms": 80, "positions_from_the_learned_potential_A": [[-8.9, -6.84, 7.99], [-6.67, -1.93, 7.24], [-6.66, -3.14, 9.62], [-8.89, -4.64, 9.68], [-8.89, -6.39, 11.9], [-6.67, -1.71, 11.9], [-6.67, -3.19, 14.12], [-8.89, -4.68, 14.12], [-8.89, -6.39, 16.34], [-6.67, -1.71, 16.34], [-6.67, -3.19, 18.57], [-8.89, -4.68, 18.57], [-8.89, -6.39, 20.79], [-6.67, -1.71, 20.79], [-6.66, -3.26, 22.94], [-8.87, -4.71, 23.03], [-8.9, -6.23, 25.39], [-6.71, -1.66, 25.06], [-5.82, -2.24, 27.52], [-8.42, -4.18, 27.54], [-4.45, -6.84, 7.99], [-2.23, -1.93, 7.24], [-2.22, -3.14, 9.62], [-4.44, -4.64, 9.68], [-4.44, -6.39, 11.9], [-2.22, -1.71, 11.9], [-2.22, -3.19, 14.12], [-4.44, -4.68, 14.12], [-4.44, -6.39, 16.34], [-2.22, -1.71, 16.34], [-2.22, -3.19, 18.57], [-4.44, -4.68, 18.57], [-4.44, -6.39, 20.79], [-2.22, -1.71, 20.79], [-2.18, -3.2, 23.01], [-4.43, -4.7, 23.03], [-4.58, -6.57, 25.14], [-2.13, -1.81, 25.28], [-2.35, -3.43, 27.43], [-4.67, -4.78, 27.3], [-4.45, -0.45, 7.99], [-6.67, -8.32, 7.24], [-6.66, -9.53, 9.62], [-8.89, -11.02, 9.68], [-4.44, 0.0, 11.9], [-6.67, -8.1, 11.9], [-6.67, -9.58, 14.12], [-8.89, -11.07, 14.12], [-4.44, 0.0, 16.34], [-6.67, -8.1, 16.34], [-6.67, -9.58, 18.57], [-8.89, -11.07, 18.57], [-4.44, 0.0, 20.79], [-6.67, -8.1, 20.79], [-6.68, -9.54, 23.04], [-8.88, -11.01, 22.95], [-4.35, -0.19, 24.91], [-6.85, -8.22, 25.38], [-7.04, -9.88, 27.58], [-9.31, -11.65, 27.32], [-8.9, -0.45, 7.99], [-11.12, -8.32, 7.24], [-11.11, -9.53, 9.62], [-4.44, -11.02, 9.68], [0.0, 0.0, 11.9], [-11.11, -8.1, 11.9], [-11.11, -9.58, 14.12], [-4.44, -11.07, 14.12], [0.0, 0.0, 16.34], [-11.11, -8.1, 16.34], [-11.11, -9.58, 18.57], [-4.44, -11.07, 18.57], [0.0, 0.0, 20.79], [-11.11, -8.1, 20.79], [-11.15, -9.6, 22.98], [-4.49, -11.08, 23.06], [-4.45, -12.71, 25.38], [-11.07, -8.01, 25.12], [-10.74, -9.23, 27.44], [-4.31, -10.63, 27.33], [-7.73, -4.42, 40.52], [-9.33, -1.93, 40.76], [-6.14, -6.91, 40.76], [-7.74, -1.88, 38.55], [-9.26, -4.43, 38.48], [-6.21, -4.43, 38.48], [-9.96, -3.15, 36.32], [-8.49, -5.71, 36.32], [-6.99, -3.16, 36.32], [-7.77, -4.43, 34.11], [-9.26, -1.89, 34.11], [-6.24, -6.99, 34.11], [-7.74, -1.89, 31.97], [-9.19, -4.51, 31.82], [-6.25, -4.43, 31.98], [-1.1, -3.13, 29.78], [-8.55, -6.02, 29.5], [-6.94, -3.19, 29.8], [-3.29, -6.98, 40.52], [-4.88, -4.48, 40.76], [-10.59, -9.46, 40.76], [-3.29, -4.43, 38.55], [-4.81, -6.99, 38.48], [-10.66, -6.98, 38.48], [-5.52, -5.71, 36.32], [-4.05, -8.26, 36.32], [-2.54, -5.71, 36.32], [-3.29, -6.99, 34.13], [-4.74, -4.44, 34.13], [-10.74, -9.53, 34.12], [-3.31, -4.43, 31.89], [-4.73, -7.06, 31.92], [-10.74, -6.92, 31.91], [-5.42, -5.66, 29.87], [-4.01, -8.18, 29.6], [-2.53, -5.74, 29.59], [-12.18, -12.09, 40.52], [-4.88, -9.59, 40.76], [-6.14, -1.8, 40.76], [-12.18, -9.54, 38.55], [-4.81, -12.1, 38.48], [-10.66, -12.09, 38.48], [-5.52, -10.82, 36.32], [-8.49, -0.6, 36.32], [-11.43, -10.82, 36.32], [-12.19, -12.1, 34.12], [-4.8, -9.55, 34.1], [-6.24, -1.87, 34.12], [-3.32, -9.55, 31.9], [-4.71, -12.2, 31.86], [-10.69, -12.11, 31.93], [-5.5, -10.83, 29.83], [-8.44, -0.72, 29.53], [-11.47, -10.93, 29.7], [-7.73, -9.53, 40.52], [-9.33, -7.04, 40.76], [-6.14, -12.02, 40.76], [-7.74, -6.99, 38.55], [-9.26, -9.54, 38.48], [-6.21, -9.54, 38.48], [-9.96, -8.26, 36.32], [-8.49, -10.82, 36.32], [-6.99, -8.27, 36.32], [-7.73, -9.54, 34.12], [-9.23, -6.98, 34.11], [-6.22, -12.09, 34.09], [-7.73, -6.98, 31.92], [-9.23, -9.52, 31.98], [-6.29, -9.45, 31.86], [-10.05, -8.33, 29.86], [-8.43, -10.68, 29.78], [-6.85, -8.1, 29.5], [-3.29, -1.87, 40.52], [-9.33, -12.15, 40.76], [-1.7, -4.35, 40.76], [-7.74, -12.1, 38.55], [-4.81, -1.88, 38.48], [-1.77, -1.87, 38.48], [-5.52, -0.6, 36.32], [-4.05, -3.15, 36.32], [-2.54, -0.6, 36.32], [-3.29, -1.88, 34.11], [-9.21, -12.1, 34.12], [-1.78, -4.43, 34.08], [-7.74, -12.08, 31.93], [-4.77, -1.86, 31.92], [-1.85, -1.79, 31.87], [-5.51, -0.6, 29.71], [-3.91, -2.97, 29.7], [-2.45, -0.51, 29.56]], "relaxed_positions_A": [[-8.9, -6.84, 7.99], [-6.67, -1.93, 7.24], [-6.66, -3.14, 9.62], [-8.89, -4.64, 9.68], [-8.89, -6.39, 11.9], [-6.67, -1.71, 11.9], [-6.67, -3.19, 14.12], [-8.89, -4.68, 14.12], [-8.89, -6.39, 16.34], [-6.67, -1.71, 16.34], [-6.67, -3.19, 18.57], [-8.89, -4.68, 18.57], [-8.89, -6.39, 20.79], [-6.67, -1.71, 20.79], [-6.7, -3.31, 22.94], [-8.89, -4.81, 23.08], [-9.24, -6.22, 25.56], [-6.74, -1.72, 25.07], [-5.82, -2.16, 27.56], [-8.34, -4.29, 27.57], [-4.45, -6.84, 7.99], [-2.23, -1.93, 7.24], [-2.22, -3.14, 9.62], [-4.44, -4.64, 9.68], [-4.44, -6.39, 11.9], [-2.22, -1.71, 11.9], [-2.22, -3.19, 14.12], [-4.44, -4.68, 14.12], [-4.44, -6.39, 16.34], [-2.22, -1.71, 16.34], [-2.22, -3.19, 18.57], [-4.44, -4.68, 18.57], [-4.44, -6.39, 20.79], [-2.22, -1.71, 20.79], [-2.18, -3.29, 22.97], [-4.46, -4.77, 23.07], [-4.72, -6.59, 25.26], [-2.19, -1.89, 25.24], [-2.21, -3.52, 27.42], [-4.62, -4.65, 27.34], [-4.45, -0.45, 7.99], [-6.67, -8.32, 7.24], [-6.66, -9.53, 9.62], [-8.89, -11.02, 9.68], [-4.44, 0.0, 11.9], [-6.67, -8.1, 11.9], [-6.67, -9.58, 14.12], [-8.89, -11.07, 14.12], [-4.44, 0.0, 16.34], [-6.67, -8.1, 16.34], [-6.67, -9.58, 18.57], [-8.89, -11.07, 18.57], [-4.44, 0.0, 20.79], [-6.67, -8.1, 20.79], [-6.74, -9.48, 23.07], [-8.92, -11.0, 22.94], [-4.4, -0.24, 24.83], [-7.04, -8.2, 25.43], [-6.9, -10.09, 27.44], [-9.14, -11.76, 27.32], [-8.9, -0.45, 7.99], [-11.12, -8.32, 7.24], [-11.11, -9.53, 9.62], [-4.44, -11.02, 9.68], [0.0, 0.0, 11.9], [-11.11, -8.1, 11.9], [-11.11, -9.58, 14.12], [-4.44, -11.07, 14.12], [0.0, 0.0, 16.34], [-11.11, -8.1, 16.34], [-11.11, -9.58, 18.57], [-4.44, -11.07, 18.57], [0.0, 0.0, 20.79], [-11.11, -8.1, 20.79], [-11.19, -9.59, 23.0], [-4.55, -11.04, 23.03], [-4.52, -12.82, 25.2], [-11.27, -8.16, 25.24], [-10.68, -9.49, 27.47], [-4.2, -11.12, 27.51], [-7.68, -4.24, 40.56], [-9.28, -1.74, 40.81], [-6.09, -6.72, 40.8], [-7.69, -1.69, 38.6], [-9.21, -4.25, 38.53], [-6.16, -4.24, 38.52], [-9.91, -2.97, 36.36], [-8.44, -5.52, 36.36], [-6.94, -2.97, 36.37], [-7.73, -4.24, 34.12], [-9.21, -1.67, 34.14], [-6.16, -6.83, 34.15], [-7.67, -1.65, 31.98], [-9.17, -4.36, 31.77], [-6.2, -4.23, 31.99], [-1.01, -2.93, 29.74], [-8.25, -6.31, 29.34], [-6.96, -3.09, 29.83], [-3.24, -6.79, 40.56], [-4.83, -4.3, 40.81], [-10.54, -9.28, 40.8], [-3.24, -4.25, 38.6], [-4.76, -6.8, 38.53], [-10.61, -6.8, 38.52], [-5.47, -5.52, 36.36], [-4.0, -8.08, 36.36], [-2.49, -5.53, 36.37], [-3.22, -6.81, 34.16], [-4.71, -4.23, 34.15], [-10.66, -9.38, 34.15], [-3.28, -4.28, 31.89], [-4.69, -6.9, 31.94], [-10.63, -6.73, 31.92], [-5.38, -5.49, 29.91], [-3.86, -8.06, 29.62], [-2.49, -5.62, 29.61], [-12.13, -11.91, 40.56], [-4.83, -9.41, 40.81], [-6.09, -1.61, 40.8], [-12.13, -9.36, 38.6], [-4.76, -11.91, 38.53], [-10.61, -11.91, 38.52], [-5.47, -10.63, 36.36], [-8.44, -0.41, 36.36], [-11.38, -10.64, 36.37], [-12.14, -11.92, 34.12], [-4.78, -9.34, 34.14], [-6.17, -1.72, 34.15], [-3.28, -9.4, 31.92], [-4.71, -12.02, 31.81], [-10.61, -11.97, 31.97], [-5.55, -10.54, 29.83], [-8.24, -0.74, 29.32], [-11.28, -10.78, 29.79], [-7.68, -9.35, 40.56], [-9.28, -6.85, 40.81], [-6.09, -11.84, 40.8], [-7.69, -6.8, 38.6], [-9.21, -9.36, 38.53], [-6.16, -9.35, 38.52], [-9.91, -8.08, 36.36], [-8.44, -10.63, 36.36], [-6.94, -8.08, 36.37], [-7.68, -9.35, 34.15], [-9.18, -6.77, 34.13], [-6.15, -11.93, 34.1], [-7.64, -6.74, 31.96], [-9.18, -9.32, 31.98], [-6.25, -9.24, 31.92], [-10.1, -8.21, 29.82], [-8.42, -10.41, 29.77], [-6.38, -8.02, 29.26], [-3.24, -1.68, 40.56], [-9.28, -11.96, 40.81], [-1.65, -4.17, 40.8], [-7.69, -11.91, 38.6], [-4.76, -1.69, 38.53], [-1.72, -1.69, 38.52], [-5.47, -0.41, 36.36], [-4.0, -2.97, 36.36], [-2.49, -0.42, 36.37], [-3.23, -1.69, 34.14], [-9.16, -11.89, 34.15], [-1.71, -4.27, 34.08], [-7.68, -11.89, 31.92], [-4.7, -1.72, 31.92], [-1.74, -1.6, 31.88], [-5.44, -0.44, 29.73], [-3.84, -2.83, 29.66], [-2.48, -0.39, 29.59]], "largest_force_eV_per_A": 0.07}, "notes_on_the_results": {"warnings": ["r²SCAN inverts InGaSb₂'s bands, at least with spin–orbit coupling, so its shifts are those of its p and s levels at Γ, which were told apart once beforehand. Its edges are less sure for that.", "The Fermi level has reached r²SCAN's own conduction band, whose carriers hold it back, so the barriers are less sure. The edges are read just behind the relaxed atoms.", "The joined cell has rearranged, moving an atom of Ga in InGaSb₂ by 1.3 Å, and another search could end elsewhere.", "Alone, the slab of TaGe₂ has rearranged, moving an atom of Ge by 1.7 Å. Its bare levels are that slab's, and the work is measured against it."]}, "run_times": ["structure search with the learned potential PET-MAD and D3 (170 atoms): 323 s on 16 vCPUs (AMD EPYC).", "r²SCAN+rVV10 potentials and edges of a bulk crystal in our DFT code (4 atoms): 4 s on 16 vCPUs (AMD EPYC).", "HSE06 band edges of a bulk crystal in our DFT code (4 atoms): 6 s on 16 vCPUs (AMD EPYC).", "r²SCAN+rVV10 relaxation of a slab in our DFT code, 6 runs (80 to 170 atoms): 93 to 1,164 s each on 16 vCPUs (AMD EPYC, Intel Xeon).", "r²SCAN+rVV10 single point of a slab in our DFT code, 2 runs (170 atoms): 357 to 373 s each on 60 vCPUs (Intel Xeon).", "r²SCAN+rVV10 single point of a slab in our DFT code, 3 runs (80 to 90 atoms): 142 to 173 s each on 16 vCPUs (Intel Xeon)."]}